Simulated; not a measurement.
{"formula": "ScMo13P9", "space_group": "P-6m2", "property": "orbital make-up of the electronic states", "method": {"name": "r²SCAN, with Löwdin's projections of the states", "program": "our DFT code", "known_error": "In our tests on 61 crystals, our DFT code and VASP agreed within 0.05 eV on a centre and 1 point on a share nine times in ten, but another choice of orbitals often changes a share by 10 to 60% of itself, and typically moves a centre by 0.1 eV, or by 0.3 for an early metal's d and 0.7 for a metal's p."}, "notes": ["Our DFT code projects the states on free atoms' orbitals, made orthogonal by Löwdin's method, and our own script averages over energy, so counts and shares are approximate.", "A shell's centre is the mean energy of the middle 80% of its filled states, over all its element's atoms, and its marks are the means around their 10% and 90% points. Its count includes its share of the bonds, so a formally empty shell has one too.", "Energies are from the Fermi level, and states are counted down to −17 eV. A shell may have gaps between its marks, so its centre is a mean and needn't be a level. Weight in a distant band can pull a mark far out, and the centre too.", "Densities of states are of both spins, and are converged to about 5%, except beside narrow peaks and in dips. Those at the Fermi level are averaged over about 0.1 eV, so beside a steep edge they take in its tail.", "The rest of the states lies in shells that aren't named, such as most elements' outer s, or in no orbital, as between the atoms. Most metals' empty p shells aren't projected on, so their neighbours' counts and shares take in part of that weight.", "The d shell of Sc is wide enough to take in part of the neighbours' states, so its weight in the filled states and at the Fermi level can be too high."], "values": {"filled_shells": {"Sc 3d": {"electrons_per_atom": 1.8, "centre_eV": -2.8, "lower_mark_eV": -7.3, "upper_mark_eV": -0.6}, "Mo 4d": {"electrons_per_atom": 5.4, "centre_eV": -3.14, "lower_mark_eV": -7.2, "upper_mark_eV": -0.6}, "P 3p": {"electrons_per_atom": 3.4, "centre_eV": -5.2, "lower_mark_eV": -7.0, "upper_mark_eV": -2.7}}, "states_at_the_fermi_level_per_eV_per_atom": 0.45, "mean_states_per_eV_per_atom_in_ranges_from_the_fermi_level": {"−1.5 to 0 eV": 0.55, "−0.3 to 0 eV": 0.56, "0 to 0.3 eV": 0.42, "0 to 1.5 eV": 0.7}, "shares_at_the_fermi_level_percent": {"Mo 4d": 85, "P 3p": 7, "Sc 3d": 2, "the rest": 6}, "states_at_the_fermi_level_per_eV_per_atom_of_its_element": {"Sc 3d": 0.24, "Mo 4d": 0.68, "P 3p": 0.075}}, "structure": {"cell": {"a": 10.816, "c": 3.284}, "sites": [["Sc", "1a", 0, 0, 0], ["Mo", "1c", "1/3", "2/3", 0], ["Mo", "3k", 0.5738, 0.4262, 0.5], ["Mo", "3k", 0.8604, 0.1396, 0.5], ["Mo", "6l", 0.0544, 0.3842, 0], ["P", "3j", 0.7687, 0.2313, 0], ["P", "3k", 0.1236, 0.8764, 0.5], ["P", "3k", 0.43, 0.57, 0.5]], "relaxed_in": "r²SCAN", "starting_structure": "a guess, made by putting other elements into another crystal's structure, and relaxing or resizing it with learned potentials"}, "ground_state": {"method": "r²SCAN", "program": "our DFT code", "energy_above_hull_meV_per_atom": 20, "magnetic_order": "none"}, "notes_on_the_results": {"notes": ["Within 1.5 eV of the Fermi level the density of states, per eV and atom and averaged over about 0.1 eV, is highest (1.02) at the upper end of that range. Within 1.5 eV of the Fermi level it is lowest (0.30) at −1.45 eV."]}, "run_times": {"this_property": ["Our DFT code, r²SCAN single point with density of states (23 atoms, 176 k-points, 980-point k-mesh for the density of states): 62 s on 16 vCPUs (AMD EPYC)."]}}